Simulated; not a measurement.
{"property": "ideal shear strength", "host": "NiGe", "host_structure": "MnP-type", "load": "shear on (1 0 1) along [0 1 0]", "series": ["Ideal strengths of MnP-type NiGe", "The ideal strength of MnP-type crystals in shear on (1 0 1) along [0 1 0]"], "definition": "The crystal's (1 0 1) planes, whose normal is z, are sheared evenly towards [0 1 0], which is x, with its atoms and the other five stresses relaxed. The ideal strength is the first peak of the true stress against the engineering strain, along a path that keeps the cell's periodicity and the symmetry that the load leaves. It is an upper bound for a crystal with no defects, and real ones usually fail far below it.", "method": "r²SCAN, PBEsol and RPBE each relaxed the crystal and followed its own path, in VASP 6.6.1 (a patched build), in a cell of 8 atoms with 864 k-points and Methfessel–Paxton smearing of 0.2 eV. All values are from plane waves to 600 eV and the PAW datasets Ni_sv_GW and Ge_d_GW. Stresses were corrected for the basis's Pulay stress. An optimiser of ours relaxed whatever the load's symmetry leaves free, until what was left should change the stress by about 1% or 0.02 GPa, though a point, even the peak, can be some 6% high where the crystal is about to give way. The highest point was then nudged, within that symmetry, and relaxed again more tightly. A fall of under 2% or 0.12 GPa isn't counted as a peak. The peak is the highest calculated point, so its strain can be off by half a step, and its stress can be about 2% low. The runs had no spin, and at the highest stress a start from parallel moments found no lower state. r²SCAN's path was tested near its highest stress, and further back if it was unstable there. The test took the phonons by finite displacements (Phonopy), at Γ alone, and long waves in every direction from the elastic constants under that stress. It misses instabilities at other wavevectors, and any that has healed by that strain. Wavevectors are in the conventional cell's reciprocal vectors. There is no spin–orbit coupling, zero-point motion or temperature.", "known_errors": "On the cases calculated so far, the main method missed its check against published measurements, most of them taken from abstracts or at second hand: a crystal's lowest limit in shear differed from the stress at an indenter's first pop-in by 38% (1.9 GPa) at the median of 22 crystals, and was the higher in 12, and the order was right in 83% of the pairs whose measurements differ by over 30%. In a sample of cases, a finer k-mesh with less smearing moved most peaks by under 1%, but several metals' by up to 7%. Where a curve pauses, the mesh can also decide whether that pause counts as the first peak, and so change the value severalfold. Single points in a second code, our DFT code, on the same structures gave most peak stresses within 2%, and all over 1 GPa within 6%. A metal's first slope is less certain than its peak. ", "doubts": ["Some of these results are doubtful; see the notes after them."], "peak_stress_GPa": {"r2SCAN": 9.92, "PBEsol": 7.85, "RPBE": 6.46}, "agreement": "The methods span 3.46 GPa, or 43% of their mean size.", "strain_at_the_peak_percent": {"r2SCAN": 20.6, "PBEsol": 10.5, "RPBE": 10.5}, "how_the_path_ends": {"r2SCAN and PBEsol": "The stress passes through a smooth peak.", "RPBE": "The stress drops by a few per cent between the peak and a strain of 11.9%, and then begins to rise again."}, "earlier_instability": "In r²SCAN no tested phonon or long wave is clearly unstable at a strain of 19.9%, where the stress is 99% of its highest.", "peak_stress_over_modulus_under_this_load_r2SCAN": 0.101, "unstrained_crystal": {"space_group": "Pnma (62)", "conventional_cell_to_which_the_indices_refer": {"r2SCAN": {"a_ang": 5.311, "b_ang": 3.453, "c_ang": 5.795}, "PBEsol": {"a_ang": 5.313, "b_ang": 3.452, "c_ang": 5.728}, "RPBE": {"a_ang": 5.435, "b_ang": 3.527, "c_ang": 5.887}}, "modulus_under_this_load_from_the_elastic_constants_r2SCAN_GPa": 98, "the_same_from_a_parabola_through_the_path's_first_three_points_r2SCAN_GPa": 99, "structure_r2SCAN": {"cell_ang": [[0.0, -3.588, 3.915], [3.453, 0.0, 0.0], [0.0, 4.272, 3.915]], "atoms_ang": ["Ni 0.863 0.801 0.773", "Ni 2.590 1.181 4.646", "Ni 2.590 -0.117 7.058", "Ni 0.863 -0.498 3.184", "Ge 0.863 1.822 3.040", "Ge 2.590 -0.743 1.551", "Ge 2.590 -1.139 4.791", "Ge 0.863 1.427 6.279"]}}, "path_r2SCAN": {"columns": ["strain_percent", "stress_GPa", "energy_meV_per_atom", "volume_change_percent", "strain_along_z_percent", "the_Ni–Ni_bond_that_stretches_most_ang"], "rows": ["0.0 | 0.0 | 0.0 | 0.0 | 0.0 | 2.817", "1.4 | 1.37 | 0.8 | 0.0 | 0.0 | 2.838", "3.5 | 3.37 | 4.9 | 0.1 | 0.1 | 2.875", "7.0 | 6.14 | 19.0 | 0.6 | 0.4 | 2.973", "8.8 | 6.95 | 28.6 | 0.9 | 0.6 | 3.06", "10.5 | 7.1 | 38.4 | 1.4 | 0.8 | 3.198", "11.4 | 7.08 | 42.8 | 1.6 | 0.6 | 3.276", "12.2 | 7.12 | 47.4 | 1.8 | 0.5 | 3.353", "14.0 | 7.58 | 57.1 | 2.0 | 0.1 | 3.452", "17.5 | 9.01 | 78.7 | 2.4 | -0.7 | 3.599", "19.9 | 9.78 | 95.1 | 2.6 | -1.4 | 3.689", "20.6 | 9.92 | 99.7 | 2.6 | -1.7 | 3.715", "21.0 | 9.9 | 102.1 | 2.6 | -2.0 | 3.735", "21.4 | 9.67 | 104.0 | 2.6 | -2.4 | 3.767", "22.8 | 8.38 | 106.0 | 2.0 | -4.0 | 3.92", "24.5 | 9.14 | 118.8 | 1.9 | -4.1 | 3.953"]}, "tests_of_stability_r2SCAN": {"columns": ["strain_percent", "lowest_phonon", "stiffness_of_the_softest_long_wave_GPa"], "rows": ["19.9 | 2.25 THz at Γ | -0.2"]}, "path_PBEsol_strain_percent_and_stress_GPa": "0.0 0.0; 1.4 1.41; 3.5 3.46; 7.0 6.49; 8.8 7.56; 9.6 7.8; 10.5 7.85; 11.4 7.81; 11.8 7.45; 12.2 7.49; 14.0 7.41", "path_RPBE_strain_percent_and_stress_GPa": "0.0 0.0; 1.4 1.13; 3.5 2.78; 7.0 5.12; 8.8 5.93; 10.5 6.46; 11.9 6.32; 14.0 6.36", "at_the_highest_stress_r2SCAN": {"space_group": "P-1 (2)", "stresses_xx_yy_zz_yz_xz_xy_GPa_tension_positive": [-0.02, -0.01, 0.01, -0.01, 9.92, 0.0], "bonds_in_the_cell_with_their_lengths_unstrained_and_here_ang": ["1 Ni–Ni: 2.82 to 3.72", "1 Ni–Ni: 2.82 to 3.71", "2 Ni–Ge: 2.39 to 2.53", "2 Ni–Ge: 2.39 to 2.51", "1 Ni–Ni: 2.82 to 2.96", "2 Ni–Ge: 2.44 to 2.56", "2 Ni–Ge: 2.32 to 2.40", "8 more sets", "2 Ni–Ge: 2.44 to 2.31", "2 Ni–Ni: 2.74 to 2.53", "2 Ni–Ni: 2.74 to 2.50"], "new_neighbours_ang": ["1 Ge–Ge: 2.65"], "structure": {"cell_ang": [[0.414, -3.148, 3.85], [3.611, 0.0, 0.0], [1.272, 4.694, 3.85]], "atoms_ang": ["Ni 1.268 1.038 0.864", "Ni 3.902 1.836 4.716", "Ni 4.029 0.508 6.836", "Ni 1.395 -0.290 2.984", "Ge 1.924 2.011 3.098", "Ge 3.106 -0.495 1.350", "Ge 3.374 -0.464 4.602", "Ge 2.191 2.041 6.350"]}}, "notes_on_the_results": {"doubts": ["In r²SCAN the structure changes abruptly, or the stress dips, just past 10.5% strain and 7.1 GPa, so its highest stress may be another form's.", "The functionals peak at very different strains, so they may not fail in the same way."]}, "run_times": ["r²SCAN relaxation of the crystal, in VASP (8 atoms): 1,805 s on 32 vCPUs (AMD EPYC).", "r²SCAN relaxations along the path, in VASP, 18 runs (8 atoms): 1,627 to 6,158 s each on 32 vCPUs (AMD EPYC, Intel Xeon).", "r²SCAN single point at the peak, and a trial of moments, in VASP (8 atoms): 1,983 s on 32 vCPUs (AMD EPYC).", "r²SCAN phonons and stiffness of the unstrained crystal, in VASP (32 atoms): 21,262 s on 32 vCPUs (Intel Xeon).", "r²SCAN phonons and stiffness of the strained crystal, in VASP (8 atoms): 17,288 s on 32 vCPUs (AMD EPYC).", "PBEsol relaxation of the crystal, in VASP (8 atoms): 539 s on 32 vCPUs (AMD EPYC).", "PBEsol relaxations along the path, in VASP, 6 runs (8 atoms): 493 to 2,315 s each on 32 vCPUs (AMD EPYC, Intel Xeon).", "RPBE relaxation of the crystal, in VASP (8 atoms): 363 s on 32 vCPUs (AMD EPYC).", "RPBE relaxations along the path, in VASP, 5 runs (8 atoms): 722 to 1,874 s each on 32 vCPUs (AMD EPYC, Intel Xeon)."]}